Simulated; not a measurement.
{"material": "I-42d CdSiAs₂(110) on R-3m NaYS₂(0001)", "family": "junctions of semiconductors and insulators", "design": {"substrate": "NaYS2", "film": "CdSiAs2", "fit": 1}, "method": "One abrupt interface between two stoichiometric slabs in vacuum, at 0 K, with the film strained to the substrate. Indices are on the axes of each space group's standard setting. Each crystal was relaxed beforehand in r²SCAN+rVV10 in VASP. The learned potential PET-MAD ranked its faces and endings, and with D3 chose the arrangement, and but for magnetic metals and some other magnets set the film's thinning and inner displacements and each slab's far face, which DFT holds as they are. r²SCAN+rVV10 in our DFT code (PAW, 480 eV, dipole correction) relaxed up to 6 Å on each side of the interface, and the same atoms of each slab alone, for up to three pairs of endings. The values are those of the pair with the highest work of separation less the cost of its two cuts, which is the potential's less what the bare slabs gain in DFT. Band edges are those of the unstrained bulk crystals in HSE06, plus any spin–orbit shift from r²SCAN in VASP, lined up by the atoms' potentials in each slab's middle, and followed to the interface along any field there.", "check_against_measurements": {"summary": "The valence offsets were compared with published measurements on 103 pairs, whatever face was measured, and the conduction offsets on 40, many of them derived from measured gaps. They were 0.91 and 0.93 eV off (root mean square). Half of the valence offsets were within 0.38 eV, but 19 missed by over 1 eV, and the worst by 3.9 eV. Sorted afterwards, those with a face that is said to be made neutral by a partly filled plane, or with a warning of a field, did no better than predicting no change, and those with a gap of over 6 eV were about 1.2 eV off. The work and the dipole are unchecked. About a fifth of the library was added after this comparison: most of its magnets, ordered alloys and semimetals, every crystal of over 24 atoms, and those with Pr, Nd or a noble gas.", "properties": {"valence offset": {"bar": "missed, with a mean error in a change of 0.92 eV, against a bar of 0.35 and 1.76 for predicting no change", "least_change_taken_as_resolved": "0.95 eV"}, "conduction offset": {"bar": "missed, with a mean error in a change of 0.70 eV, against a bar of 0.35 and 1.42 for predicting no change", "least_change_taken_as_resolved": "0.95 eV"}}}, "known_limit": "Our DFT code often warns that a k-mesh, which is shifted off Γ, lacks the crystal's symmetry. For 107 bulk crystals with that warning, the HSE06 gaps were within 0.1 eV of VASP's. Its effect on the slabs is untested.", "warnings": ["Nothing tests how far the two crystals would react in time, or whether this interface could be grown. Other faces, endings or oxygen contents can give very different values."], "caution": "Some of these results are doubtful; see the notes after them.", "substrate": {"formula": "NaYS2", "space_group": "R-3m", "lattice_lengths_A": [3.959, 3.959, 19.667], "face": "(0001)", "cells_in_the_ending": 2, "outer_planes_before_relaxing": "Na, S₂ at 1.8 Å", "on_the_relaxed_bare_face": "each element's outermost atom lies at a depth of 0.0 Å for Na, 1.3 Å for S and 2.9 Å for Y", "hse06_gap_eV": 3.18, "r2scan_rvv10_gap_without_spin_orbit_coupling_eV": 2.63, "spin_orbit_coupling_included": true, "bare_ionisation_energy_eV": 3.84, "bare_electron_affinity_eV": 0.65}, "film": {"formula": "CdSiAs2", "space_group": "I-42d", "lattice_lengths_A": [5.9, 5.9, 10.918], "face": "(110)", "cells_in_the_ending": 1, "outer_planes_before_relaxing": "CdSiAs, As at 0.3 Å, CdSiAs at 2.2 Å, As at 2.4 Å", "on_the_relaxed_bare_face": "each element's outermost atom lies at a depth of 0.0 Å for As, 1.0 Å for Cd and 1.0 Å for Si", "note": "The lattice lengths are the unstrained crystal's, and the bare levels the strained film's.", "hse06_gap_eV": 1.45, "r2scan_rvv10_gap_without_spin_orbit_coupling_eV": 1.13, "spin_orbit_coupling_included": true, "bare_ionisation_energy_eV": 5.3, "bare_electron_affinity_eV": 3.85}, "fit": "3 cells of CdSiAs₂(110) on 10 of NaYS₂(0001), with [1-11] along [1-100], in 135.7 Å² and 252 atoms; the film is strained by +3.4% and −3.9% in the plane and −0.3% along its normal", "values": {"valence_offset_eV": 0.12, "conduction_offset_eV": -1.61, "work_of_separation_J_per_m2": 0.28, "shortest_distance_across_A": 2.64, "interface_dipole_eV": 1.59, "alignment": "between types I and II, as the two valence edges are nearly level"}, "standard_errors": {}, "definitions": {"valence_offset_eV": "The film's valence edge less the substrate's.", "conduction_offset_eV": "The film's conduction edge less the substrate's.", "work_of_separation_J_per_m2": "The energy to part the interface into two relaxed slabs, with the film still strained.", "shortest_distance_across_A": "The shortest distance between an atom of the substrate and one of the film.", "interface_dipole_eV": "How far joining raises the film's levels against the substrate's, from where a common vacuum level puts them."}, "search": ["the learned potential PET-MAD, with D3's dispersion, relaxed 32 placings, and has a work of separation of 0.35 J/m² for this one", "NaYS₂(0001) is made neutral by a partly filled outer plane, and ends, before relaxing and in 2 cells of its face, in Na, S₂ at 1.8 Å", "CdSiAs₂ ends, before relaxing and in one cell of its face, in CdSiAs, As at 0.3 Å, CdSiAs at 2.2 Å, As at 2.4 Å"], "other_endings": [], "bonding": "shortest distance across 2.64 Å (As–S, the film's atom first); contacts within 1.17 times their covalent radii and 0.7 Å of both atoms' shortest: As–Na 4.4 per nm² at 2.80–3.16 Å, Si–Na 0.7 per nm² at 3.18 Å, Cd–Na 1.5 per nm² at 3.33–3.52 Å", "structure": {"cell_A": [[-5.938, -3.428, 0.0], [9.897, -17.142, 0.0], [0.0, 0.0, 56.0]], "symbols": "Na S S Y Y S S Na Na S S Y Y S S Na Na S S Y Y S S Na Na S S Y Y S S Na Na S S Y Y S S Na Na S S Y Y S S Na Na S S Y Y S S Na Na S S Y Y S S Na Na S S Y Y S S Na Na S S Y Y S S Na Na S S Y Y S S Na Na S S Y Y S S Na Na S S Y Y S S Na Na S S Y Y S S Na Na S S Y Y S S Na As Cd Si As As Cd Si As As Cd Si As As Cd Si As As Cd Si As As Cd Si As As Cd Si As As Cd Si As As Cd Si As As Cd Si As As Cd Si As As Cd Si As As Cd Si As As Cd Si As As Cd Si As As Cd Si As As Cd Si As As Cd Si As As Cd Si As As Cd Si As As Cd Si As As Cd Si As As Cd Si As As Cd Si As As Cd Si As As Cd Si As As Cd Si As As Cd Si As As Cd Si As As Cd Si As As Cd Si As As Cd Si As As Cd Si As", "substrate_atoms": 120, "positions_from_the_learned_potential_A": [[3.93, -13.73, 6.59], [1.99, -14.85, 8.0], [5.92, -14.87, 7.94], [5.96, -12.56, 9.45], [3.94, -16.01, 9.52], [3.98, -13.7, 10.99], [7.89, -13.73, 11.0], [5.94, -14.86, 12.77], [1.98, -14.86, 12.77], [3.96, -16.0, 14.53], [5.94, -12.57, 14.53], [7.92, -13.71, 16.05], [3.96, -13.71, 16.05], [5.94, -14.86, 17.56], [1.98, -14.86, 17.56], [5.94, -12.57, 19.33], [3.96, -16.0, 19.33], [3.94, -13.72, 21.06], [2.0, -17.13, 21.06], [1.97, -14.86, 22.63], [5.96, -14.85, 22.55], [5.94, -12.59, 24.05], [3.98, -15.98, 24.08], [4.11, -13.75, 25.64], [1.95, -10.3, 6.59], [0.01, -11.42, 8.0], [3.94, -11.44, 7.94], [3.98, -9.13, 9.45], [1.96, -12.58, 9.52], [2.0, -10.27, 10.99], [5.92, -10.3, 11.0], [3.96, -11.43, 12.77], [-0.0, -11.43, 12.77], [1.98, -12.57, 14.53], [3.96, -9.14, 14.53], [5.94, -10.28, 16.05], [1.98, -10.28, 16.05], [3.96, -11.43, 17.56], [-0.0, -11.43, 17.56], [3.96, -9.14, 19.33], [1.98, -12.57, 19.33], [1.95, -10.31, 21.08], [0.01, -13.71, 21.08], [-0.02, -11.46, 22.65], [3.97, -11.42, 22.59], [3.93, -9.16, 24.08], [2.02, -12.58, 24.17], [1.91, -10.23, 25.56], [-0.03, -6.87, 6.59], [-1.97, -7.99, 8.0], [1.96, -8.01, 7.94], [2.0, -5.71, 9.45], [-0.02, -9.15, 9.52], [0.02, -6.84, 10.99], [3.94, -6.87, 11.0], [1.98, -8.0, 12.77], [-1.98, -8.0, 12.77], [-0.0, -9.14, 14.53], [1.98, -5.71, 14.53], [3.96, -6.86, 16.05], [-0.0, -6.86, 16.05], [1.98, -8.0, 17.56], [-1.98, -8.0, 17.56], [1.98, -5.71, 19.33], [-0.0, -9.14, 19.33], [-0.03, -6.87, 21.07], [-1.96, -10.28, 21.07], [-2.02, -8.02, 22.62], [1.99, -8.0, 22.57], [1.95, -5.72, 24.08], [-0.01, -9.14, 24.06], [-0.05, -6.88, 25.51], [-2.01, -3.45, 6.59], [-3.95, -4.56, 8.0], [-0.02, -4.58, 7.94], [0.02, -2.28, 9.45], [-2.0, -5.73, 9.52], [-1.96, -3.41, 10.99], [1.96, -3.44, 11.0], [-0.0, -4.57, 12.77], [-3.96, -4.57, 12.77], [-1.98, -5.71, 14.53], [-0.0, -2.29, 14.53], [1.98, -3.43, 16.05], [-1.98, -3.43, 16.05], [-0.0, -4.57, 17.56], [-3.96, -4.57, 17.56], [-0.0, -2.29, 19.33], [-1.98, -5.71, 19.33], [-1.99, -3.44, 21.05], [-3.95, -6.85, 21.06], [-3.97, -4.58, 22.62], [0.01, -4.56, 22.57], [-0.0, -2.28, 24.04], [-1.98, -5.69, 24.13], [-1.85, -3.39, 25.62], [5.91, -17.16, 6.59], [3.97, -18.28, 8.0], [7.9, -18.29, 7.94], [7.94, -15.99, 9.45], [5.92, -19.44, 9.52], [5.96, -17.13, 10.99], [9.87, -17.15, 11.0], [7.92, -18.28, 12.77], [3.96, -18.28, 12.77], [5.94, -19.43, 14.53], [7.92, -16.0, 14.53], [9.9, -17.14, 16.05], [5.94, -17.14, 16.05], [7.92, -18.28, 17.56], [3.96, -18.28, 17.56], [7.92, -16.0, 19.33], [5.94, -19.43, 19.33], [5.92, -17.16, 21.05], [-5.91, -3.42, 21.05], [3.94, -18.3, 22.62], [-1.95, -1.13, 22.55], [7.91, -16.01, 24.06], [-3.92, -2.28, 24.08], [5.92, -17.14, 25.49], [1.09, -7.73, 49.41], [2.1, -9.92, 48.46], [1.61, -14.12, 48.41], [0.59, -12.06, 48.86], [-1.8, -9.63, 47.0], [-0.04, -7.67, 46.94], [-0.57, -11.66, 46.84], [3.87, -10.02, 46.57], [0.83, -11.68, 44.9], [2.15, -13.93, 44.72], [2.44, -9.99, 44.7], [1.19, -7.99, 44.58], [3.84, -10.28, 42.83], [-0.48, -11.68, 42.64], [5.09, -12.27, 42.65], [-1.77, -9.42, 42.49], [1.2, -7.7, 40.74], [2.49, -9.96, 40.59], [2.13, -13.98, 40.57], [0.87, -11.99, 40.39], [-1.77, -9.71, 38.67], [5.13, -12.25, 38.48], [-0.51, -11.7, 38.49], [3.84, -9.99, 38.33], [0.87, -11.7, 36.58], [2.16, -13.96, 36.43], [2.46, -9.98, 36.41], [1.2, -7.99, 36.24], [3.84, -10.28, 34.51], [-0.48, -11.68, 34.32], [5.09, -12.27, 34.34], [-1.77, -9.42, 34.17], [1.21, -7.7, 32.41], [2.48, -9.98, 32.31], [2.11, -13.96, 32.28], [0.84, -11.99, 32.08], [-1.74, -9.67, 30.42], [-0.06, -7.72, 30.09], [-0.56, -11.7, 30.18], [3.92, -10.12, 30.06], [0.64, -11.56, 28.14], [1.69, -13.94, 28.53], [2.09, -9.82, 28.69], [1.27, -7.97, 27.76], [-4.19, -3.16, 49.41], [-3.18, -5.35, 48.46], [2.27, -6.12, 48.41], [1.25, -4.06, 48.86], [-1.14, -1.63, 47.0], [-5.32, -3.1, 46.94], [0.09, -3.66, 46.84], [-1.41, -5.45, 46.57], [1.49, -3.68, 44.9], [2.81, -5.93, 44.72], [-2.84, -5.42, 44.7], [-4.09, -3.42, 44.58], [-1.44, -5.71, 42.83], [0.18, -3.68, 42.64], [-0.18, -7.7, 42.65], [-1.11, -1.42, 42.49], [-4.08, -3.13, 40.74], [-2.79, -5.39, 40.59], [2.79, -5.98, 40.57], [1.53, -3.99, 40.39], [-1.11, -1.71, 38.67], [-0.15, -7.68, 38.48], [0.14, -3.7, 38.49], [-1.44, -5.42, 38.33], [1.53, -3.7, 36.58], [2.82, -5.96, 36.43], [-2.82, -5.41, 36.41], [-4.08, -3.42, 36.24], [-1.44, -5.71, 34.51], [0.18, -3.68, 34.32], [-0.18, -7.7, 34.34], [-1.11, -1.42, 34.17], [-4.07, -3.14, 32.4], [-2.79, -5.43, 32.27], [2.78, -5.96, 32.28], [1.47, -4.0, 32.05], [-1.1, -1.7, 30.42], [-5.33, -3.18, 30.06], [0.06, -3.74, 30.14], [-1.52, -5.49, 29.91], [1.21, -3.58, 28.06], [2.51, -5.82, 28.5], [-3.38, -5.14, 28.52], [-4.29, -3.33, 27.54], [6.37, -12.3, 49.41], [7.37, -14.49, 48.46], [6.88, -18.7, 48.41], [5.86, -16.63, 48.86], [3.48, -14.2, 47.0], [5.24, -12.24, 46.94], [4.71, -16.23, 46.84], [3.21, -18.02, 46.57], [6.11, -16.25, 44.9], [7.42, -18.5, 44.72], [7.72, -14.57, 44.7], [6.47, -12.56, 44.58], [3.18, -18.28, 42.83], [4.8, -16.25, 42.64], [4.43, -20.27, 42.65], [3.51, -13.99, 42.49], [6.48, -12.27, 40.74], [7.76, -14.53, 40.59], [7.41, -18.55, 40.57], [6.15, -16.56, 40.39], [3.51, -14.28, 38.67], [4.47, -20.25, 38.48], [4.76, -16.27, 38.49], [3.18, -17.99, 38.33], [6.15, -16.27, 36.58], [7.43, -18.53, 36.43], [7.74, -14.55, 36.41], [6.48, -12.56, 36.24], [3.18, -18.28, 34.51], [4.8, -16.25, 34.32], [4.43, -20.27, 34.34], [3.51, -13.99, 34.17], [6.49, -12.28, 32.41], [7.76, -14.57, 32.3], [7.39, -18.54, 32.28], [6.1, -16.57, 32.08], [3.49, -14.25, 30.38], [5.32, -12.4, 30.02], [4.66, -16.29, 30.2], [3.14, -18.08, 29.99], [5.9, -16.14, 28.2], [6.98, -18.54, 28.62], [7.26, -14.29, 28.58], [6.4, -12.53, 27.48]], "relaxed_positions_A": [[3.93, -13.73, 6.59], [1.99, -14.85, 8.0], [5.92, -14.87, 7.94], [5.96, -12.56, 9.45], [3.94, -16.01, 9.52], [3.98, -13.7, 10.99], [7.89, -13.73, 11.0], [5.94, -14.86, 12.77], [1.98, -14.86, 12.77], [3.96, -16.0, 14.53], [5.94, -12.57, 14.53], [7.92, -13.71, 16.05], [3.96, -13.71, 16.05], [5.94, -14.86, 17.56], [1.98, -14.86, 17.56], [5.94, -12.57, 19.33], [3.96, -16.0, 19.33], [4.0, -13.7, 21.17], [1.99, -17.13, 21.13], [2.03, -14.85, 22.64], [6.0, -14.91, 22.62], [6.04, -12.6, 24.28], [3.98, -16.02, 24.12], [3.97, -13.88, 25.69], [1.95, -10.3, 6.59], [0.01, -11.42, 8.0], [3.94, -11.44, 7.94], [3.98, -9.13, 9.45], [1.96, -12.58, 9.52], [2.0, -10.27, 10.99], [5.92, -10.3, 11.0], [3.96, -11.43, 12.77], [0.0, -11.43, 12.77], [1.98, -12.57, 14.53], [3.96, -9.14, 14.53], [5.94, -10.28, 16.05], [1.98, -10.28, 16.05], [3.96, -11.43, 17.56], [0.0, -11.43, 17.56], [3.96, -9.14, 19.33], [1.98, -12.57, 19.33], [1.99, -10.34, 21.14], [0.03, -13.75, 21.16], [-0.02, -11.45, 22.67], [3.96, -11.39, 22.68], [3.95, -9.15, 24.14], [2.02, -12.6, 24.22], [1.93, -10.23, 25.55], [-0.03, -6.87, 6.59], [-1.97, -7.99, 8.0], [1.96, -8.01, 7.94], [2.0, -5.71, 9.45], [-0.02, -9.15, 9.52], [0.02, -6.84, 10.99], [3.94, -6.87, 11.0], [1.98, -8.0, 12.77], [-1.98, -8.0, 12.77], [0.0, -9.14, 14.53], [1.98, -5.71, 14.53], [3.96, -6.86, 16.05], [0.0, -6.86, 16.05], [1.98, -8.0, 17.56], [-1.98, -8.0, 17.56], [1.98, -5.71, 19.33], [0.0, -9.14, 19.33], [-0.01, -6.88, 21.09], [-1.95, -10.31, 21.1], [-2.01, -8.02, 22.63], [2.0, -7.99, 22.61], [1.97, -5.72, 24.13], [-0.01, -9.15, 24.09], [-0.08, -6.86, 25.49], [-2.01, -3.45, 6.59], [-3.95, -4.56, 8.0], [-0.02, -4.58, 7.94], [0.02, -2.28, 9.45], [-2.0, -5.73, 9.52], [-1.96, -3.41, 10.99], [1.96, -3.44, 11.0], [0.0, -4.57, 12.77], [-3.96, -4.57, 12.77], [-1.98, -5.71, 14.53], [0.0, -2.29, 14.53], [1.98, -3.43, 16.05], [-1.98, -3.43, 16.05], [0.0, -4.57, 17.56], [-3.96, -4.57, 17.56], [0.0, -2.29, 19.33], [-1.98, -5.71, 19.33], [-1.98, -3.44, 21.08], [-3.94, -6.86, 21.08], [-3.96, -4.6, 22.61], [0.03, -4.57, 22.59], [0.03, -2.29, 24.07], [-1.98, -5.7, 24.13], [-1.77, -3.42, 25.62], [5.91, -17.16, 6.59], [3.97, -18.28, 8.0], [7.9, -18.29, 7.94], [7.94, -15.99, 9.45], [5.92, -19.44, 9.52], [5.96, -17.13, 10.99], [9.87, -17.15, 11.0], [7.92, -18.28, 12.77], [3.96, -18.28, 12.77], [5.94, -19.43, 14.53], [7.92, -16.0, 14.53], [9.9, -17.14, 16.05], [5.94, -17.14, 16.05], [7.92, -18.28, 17.56], [3.96, -18.28, 17.56], [7.92, -16.0, 19.33], [5.94, -19.43, 19.33], [5.93, -17.16, 21.11], [-5.92, -3.42, 21.08], [3.95, -18.33, 22.64], [-1.93, -1.16, 22.59], [7.94, -16.03, 24.12], [-3.91, -2.32, 24.13], [5.93, -17.18, 25.49], [1.04, -7.68, 49.24], [2.04, -9.86, 48.29], [1.55, -14.07, 48.24], [0.53, -12.0, 48.69], [-1.85, -9.58, 46.84], [-0.09, -7.61, 46.77], [-0.63, -11.61, 46.67], [3.81, -9.97, 46.41], [0.78, -11.63, 44.73], [2.09, -13.88, 44.56], [2.39, -9.94, 44.54], [1.14, -7.94, 44.41], [3.79, -10.22, 42.66], [-0.53, -11.62, 42.47], [5.04, -12.22, 42.49], [-1.82, -9.36, 42.32], [1.15, -7.64, 40.57], [2.43, -9.91, 40.42], [2.07, -13.93, 40.4], [0.82, -11.94, 40.23], [-1.82, -9.65, 38.5], [5.08, -12.19, 38.31], [-0.57, -11.64, 38.33], [3.78, -9.93, 38.16], [0.82, -11.64, 36.41], [2.1, -13.91, 36.26], [2.4, -9.93, 36.24], [1.15, -7.94, 36.07], [3.79, -10.22, 34.35], [-0.53, -11.62, 34.16], [5.04, -12.22, 34.17], [-1.82, -9.36, 34.01], [1.16, -7.65, 32.26], [2.46, -9.94, 32.12], [2.06, -13.91, 32.11], [0.8, -11.93, 31.94], [-1.82, -9.66, 30.25], [-0.13, -7.69, 29.94], [-0.6, -11.67, 30.06], [3.97, -10.15, 29.92], [0.6, -11.52, 28.05], [1.57, -13.98, 28.25], [2.06, -9.8, 28.69], [1.26, -7.98, 27.68], [-4.24, -3.11, 49.24], [-3.24, -5.29, 48.29], [2.21, -6.07, 48.24], [1.19, -4.01, 48.69], [-1.19, -1.58, 46.84], [-5.37, -3.04, 46.77], [0.03, -3.61, 46.67], [-1.46, -5.4, 46.41], [1.44, -3.63, 44.73], [2.75, -5.88, 44.56], [-2.89, -5.37, 44.54], [-4.14, -3.37, 44.41], [-1.49, -5.65, 42.66], [0.13, -3.62, 42.47], [-0.24, -7.65, 42.49], [-1.17, -1.36, 42.32], [-4.13, -3.07, 40.57], [-2.85, -5.34, 40.42], [2.73, -5.93, 40.4], [1.48, -3.94, 40.23], [-1.16, -1.65, 38.5], [-0.2, -7.62, 38.31], [0.09, -3.65, 38.33], [-1.5, -5.36, 38.16], [1.48, -3.64, 36.41], [2.76, -5.91, 36.26], [-2.88, -5.36, 36.24], [-4.13, -3.37, 36.07], [-1.49, -5.65, 34.35], [0.13, -3.62, 34.16], [-0.24, -7.65, 34.17], [-1.17, -1.36, 34.01], [-4.14, -3.08, 32.24], [-2.84, -5.37, 32.1], [2.72, -5.9, 32.12], [1.41, -3.94, 31.89], [-1.17, -1.63, 30.24], [-5.37, -3.11, 29.85], [0.02, -3.67, 29.98], [-1.54, -5.43, 29.75], [1.17, -3.49, 27.92], [2.47, -5.76, 28.26], [-3.45, -5.03, 28.42], [-4.32, -3.26, 27.31], [6.32, -12.25, 49.24], [7.32, -14.44, 48.29], [6.83, -18.64, 48.24], [5.81, -16.58, 48.69], [3.42, -14.15, 46.84], [5.19, -12.18, 46.77], [4.65, -16.18, 46.67], [3.15, -17.97, 46.41], [6.06, -16.2, 44.73], [7.37, -18.45, 44.56], [7.67, -14.51, 44.54], [6.42, -12.51, 44.41], [3.13, -18.22, 42.66], [4.75, -16.19, 42.47], [4.38, -20.22, 42.49], [3.45, -13.93, 42.32], [6.42, -12.21, 40.57], [7.71, -14.48, 40.42], [7.35, -18.5, 40.4], [6.1, -16.51, 40.23], [3.46, -14.22, 38.5], [4.42, -20.19, 38.31], [4.71, -16.22, 38.33], [3.12, -17.93, 38.16], [6.09, -16.21, 36.41], [7.38, -18.48, 36.26], [7.68, -14.5, 36.24], [6.43, -12.51, 36.07], [3.13, -18.22, 34.35], [4.75, -16.19, 34.16], [4.38, -20.22, 34.17], [3.45, -13.93, 34.01], [6.44, -12.24, 32.26], [7.77, -14.52, 32.06], [7.32, -18.46, 32.12], [6.04, -16.48, 31.91], [3.38, -14.21, 30.17], [5.37, -12.47, 29.8], [4.6, -16.24, 30.03], [3.1, -18.01, 29.73], [5.84, -16.0, 28.07], [6.92, -18.42, 28.42], [7.1, -14.04, 28.42], [6.31, -12.47, 26.9]], "largest_force_eV_per_A": 0.043}, "notes_on_the_results": {"warnings": ["NaYS₂'s bare levels, and so the dipole, are those of its partly filled plane, and may be far from a real surface's. So may the line-up, where the crystals hardly bond."]}, "run_times": ["structure search with the learned potential PET-MAD and D3 (252 atoms): 493 s on 16 vCPUs (AMD EPYC).", "r²SCAN+rVV10 potentials and edges of a bulk crystal in our DFT code, 2 runs (4 to 8 atoms): 6 to 9 s each on 16 vCPUs (AMD EPYC, Intel Xeon).", "HSE06 band edges of a bulk crystal in our DFT code, 2 runs (4 to 8 atoms): 6 to 12 s each on 16 vCPUs (AMD EPYC).", "r²SCAN+rVV10 relaxation of a slab in our DFT code, 3 runs (120 to 252 atoms): 49 to 3,561 s each on 16 vCPUs (AMD EPYC, Intel Xeon).", "r²SCAN+rVV10 single point of a slab in our DFT code (252 atoms): 296 s on 60 vCPUs (AMD EPYC).", "r²SCAN+rVV10 single point of a slab in our DFT code, 2 runs (120 to 132 atoms): 140 to 211 s each on 16 vCPUs (AMD EPYC)."]}